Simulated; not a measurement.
{"property": "local vibrational modes of a defect", "host": "polar orthorhombic HfO₂", "formula": "HfO2", "defect": "Si on a site of Hf paired with an interstitial H", "symbol": "Si_Hf–H_i", "charge": "-1", "space_group_of_the_host": "Pca2_1", "series": ["Local modes of an interstitial H paired with another defect, in polar orthorhombic HfO₂", "Local modes of Si_Hf–H_i in polar orthorhombic HfO₂, by charge", "Local modes of Si_Hf–H_i(-1) across hosts"], "method": "Every value is calculated by DFT, and not measured, in the plane-wave PAW program VASP 6.6.1, and is in the meta-GGA r²SCAN unless it's under another method's name. The cell has 96 sites, on the lattice of r²SCAN in our DFT code, with one mean-value k-point, a cutoff of 500 eV and the PAW files H_GW, Hf_sv_GW, O_GW_new and Si. Its charge has a uniform background, and its forces no correction for that. Each run began with a rough one in PBEsol, from neutral atoms, whose mismatch in charge can set off a BRMIX warning there. The form and spin that it starts from were the lowest at this charge in HSE06, in a search of many sites, shapes and spins in our DFT code, on an earlier build, in which this charge is stable for some Fermi levels. That leaves out states whose carrier spreads into the host's bands. Such a search misses a lower form in about 4% of cases. r²SCAN relaxed that start, and moved each light atom (H#2 and Si#1) by ±0.02 Å along three axes. The other force constants began as the perfect supercell's in r²SCAN, with guessed springs for new bonds. Those that a local mode needs were then calculated, by further moves along it, until at least 95% of it lay along calculated moves. That analysis is by our own code. To compare methods, the screened hybrid HSE06 and the GGAs PBEsol and RPBE were each set to relax the defect in that cell, and to move it there along the highest of those modes, up to three (only the highest of a degenerate set), allowing for a small change in their shape. All keep that one lattice. Each method's own would change its values. A stretch's anharmonic levels solve Schrödinger's equation on r²SCAN's curve along that mode alone. That leaves out its coupling to bends, rotation and the neighbours' own motion, which matters most for H between two atoms or in a strong hydrogen bond. There is no dispersion term, spin–orbit coupling, temperature or zero-point expansion of the lattice.", "lab_check": "For modes of H, r²SCAN passed a check against 43 measured lines, mostly stretches, in Si, Ge, III–V and II–VI compounds and oxides. Taking the anharmonic fundamental where one is given, it was 3.3% off on average and 12% at worst, and its changes between defects in one host were 15% off, with the right sign in all 61 that were over 3%. Ten of those stretches have only a harmonic value, which was 5% too high on average. With the same anharmonic shifts, HSE06 was about 4% off (mostly too high), PBEsol 6% (mostly too low) and RPBE 3%. For modes of heavier atoms, r²SCAN passed a check against 45 measured lines in semiconductors, with none in an oxide. It found no mode for one. Its harmonic values of the rest were 2.0% off on average and 9% at worst, and its changes between defects in one host were 8% off, with the right sign in 269 of the 270 that were over 3%. HSE06 was about 2% off, and PBEsol and RPBE 3 to 4% too low. Over both H and heavier atoms, 45 isotope shifts were 4.6% off. Most of the measured lines were read in abstracts, reviews and tables, and no mode in a gap of the host's bands was among them.", "known_error": "In 95 defects in oxides, nitrides and other crystals with wide gaps, a cell of about twice this size changed local modes by 0.5% on average and 2.6% at most, but for one that relaxed otherwise. A 2×2×2 k-mesh changed those of about 120 defects by 0.2% on average and 3% at most. Harder PAW files at 950 eV changed 115 defects' modes by 0.5% on average and 7% at most. Moving every atom changed three defects' by at most 0.2%. A mode near a band's edge can count as local in one cell and not in another, and one can be missed if it's weakly localised, above all in a gap, or if it lies mostly on a displaced neighbour. Under 1,000 cm⁻¹ HSE06's values, which come from its forces, are now and then rough. ", "definitions": "A local mode here lies outside the perfect crystal's phonon bands (over 1% above their top, or in a gap and 2.5% clear of them), and has at least 30% of its kinetic energy on the light atoms and their neighbours. The defect's other atoms may have modes of their own, which are given apart, and only where they were calculated and lie over 2% above the bands. The point group is that of the atoms within about 3 Å of the defect, to 0.05 Å. Modes that it makes degenerate are given as one, at their mean, since the cell's shape and its k-points can split them, and can lower the point group too. Wavenumbers are harmonic unless they're called anharmonic, and are for each element's commonest isotope. Whether a mode shows in infrared absorption or Raman scattering isn't calculated. A light atom's force constants and own wavenumbers are with every other atom held, along its three principal axes, and aren't lines of a spectrum. Its quartiles are those of the wavenumbers among which its kinetic energy along that axis is shared once all atoms move. Inside the host's bands these are rough, since they rest mostly on the perfect crystal's force constants, and are no sharp lines. A small v is a vacancy.", "structure_in_r²SCAN": {"shape": "One Si lies 0.76 Å from a 7-fold site of Hf, with 1 H at 1.40 Å and 3 O at 1.64 to 1.66 Å. One H lies between the sites, with 1 Si at 1.40 Å and 4 O at 2.06 to 2.33 Å. Those two atoms are 1.40 Å apart.", "point_group": "C1", "atoms_Å": {"Si#1": "0.000 0.000 0.000", "H#2": "-0.424 -1.292 -0.322", "O#3": "-1.017 1.097 -0.671", "O#4": "0.268 0.342 1.601", "O#5": "1.465 0.298 -0.733"}, "largest_force_left_eV/Å": 0.003}, "electrons_in_r²SCAN": {"net_spin_μB": 0, "least_gap_within_one_spin_at_the_k_point_eV": 4.47, "energies_of_other_net_spins_above_it_unrelaxed_eV": {"2 μB": 4.71}}, "top_of_the_host's_phonon_bands_in_r²SCAN": "786 cm⁻¹, from the force constants of a perfect cell of 144 sites. Those lack the long-range field of the longest longitudinal optical waves, which may lie higher, or in a gap. Without that field a gap among the optical bands can also close, and a mode in it then isn't listed.", "local_modes": [{"r²SCAN_wavenumber_cm⁻¹": 2742, "degeneracy": 1, "lies": "249% above the host's phonon bands", "motion": "It mainly stretches Si#1–H#2.", "shares_of_its_kinetic_energy": {"H#2": 0.97, "Si#1": 0.03}, "moves_for_a_longest_of_1": {"H#2": "-0.31 -0.92 -0.22"}, "changes_of_bonds_with_those_moves": {"Si#1–H#2": 1.03}, "isotopes_in_r²SCAN": [{"change": "D in place of H at H#2", "wavenumber_cm⁻¹": 1971, "shift_cm⁻¹": -770.5, "ratio_of_H's_to_D's": 1.391}, {"change": "³⁰Si in place of ²⁸Si at Si#1", "wavenumber_cm⁻¹": 2739, "shift_cm⁻¹": -2.9}], "anharmonic_in_r²SCAN": {"fundamental_cm⁻¹": 2683, "change_from_the_harmonic_%": -2.2, "first_overtone_cm⁻¹": 5307, "fundamental_with_D_cm⁻¹": 1941, "ratio_of_H's_to_D's": 1.382, "change_in_Si#1–H#2_in_Å_and_energy_in_eV": ["-0.286 1.686", "-0.143 0.339", "0.000 0.000", "0.143 0.227", "0.286 0.757", "0.429 1.436"]}, "by_method_cm⁻¹": {"r²SCAN": 2742, "HSE06": 2736, "PBEsol": 2597, "RPBE": 2706}, "methods'_range_as_%_of_their_mean": 5.4}, {"r²SCAN_wavenumber_cm⁻¹": 974, "degeneracy": 1, "lies": "24% above the host's phonon bands", "motion": "H#2 moves across its bond to Si#1: a bend, or wag.", "shares_of_its_kinetic_energy": {"H#2": 0.83, "O#3": 0.07, "O#5": 0.05}, "moves_for_a_longest_of_1": {"H#2": "0.87 -0.18 -0.46", "O#3": "-0.03 0.06 -0.03", "O#5": "-0.05 -0.04 0.01"}, "isotopes_in_r²SCAN": [{"change": "D in place of H at H#2", "no_value": "It then mixes with other modes, or no longer counts as local."}], "by_method_cm⁻¹": {"r²SCAN": 974, "HSE06": 952, "PBEsol": 888, "RPBE": 946}, "methods'_range_as_%_of_their_mean": 9.2}, {"r²SCAN_wavenumber_cm⁻¹": 951, "degeneracy": 1, "lies": "21% above the host's phonon bands", "motion": "H#2 moves across its bond to Si#1: a bend, or wag.", "shares_of_its_kinetic_energy": {"H#2": 0.55, "O#3": 0.32, "Si#1": 0.07}, "moves_for_a_longest_of_1": {"Si#1": "0.04 -0.05 0.03", "H#2": "0.20 -0.32 0.92", "O#3": "-0.11 0.14 -0.05"}, "changes_of_bonds_with_those_moves": {"Si#1–O#3": 0.26}, "isotopes_in_r²SCAN": [{"change": "D in place of H at H#2", "no_value": "It then mixes with other modes, or no longer counts as local."}, {"change": "³⁰Si in place of ²⁸Si at Si#1", "wavenumber_cm⁻¹": 949, "shift_cm⁻¹": -2.0}, {"change": "¹⁸O in place of ¹⁶O at O#3", "wavenumber_cm⁻¹": 937, "shift_cm⁻¹": -14.1}], "by_method_cm⁻¹": {"r²SCAN": 951, "HSE06": 944, "PBEsol": 901, "RPBE": 922}, "methods'_range_as_%_of_their_mean": 5.4}, {"r²SCAN_wavenumber_cm⁻¹": 887, "degeneracy": 1, "lies": "13% above the host's phonon bands", "motion": "H#2 moves across its bond to Si#1: a bend, or wag.", "shares_of_its_kinetic_energy": {"H#2": 0.4, "O#3": 0.3, "Si#1": 0.17}, "moves_for_a_longest_of_1": {"Si#1": "0.07 -0.08 0.07", "H#2": "-0.62 0.34 -0.71", "O#3": "-0.15 0.13 -0.09"}, "changes_of_bonds_with_those_moves": {"Si#1–O#3": 0.34}, "isotopes_in_r²SCAN": [{"change": "D in place of H at H#2", "no_value": "It then mixes with other modes, or no longer counts as local."}, {"change": "³⁰Si in place of ²⁸Si at Si#1", "wavenumber_cm⁻¹": 882, "shift_cm⁻¹": -5.1}, {"change": "¹⁸O in place of ¹⁶O at O#3", "wavenumber_cm⁻¹": 868, "shift_cm⁻¹": -18.7}]}, {"r²SCAN_wavenumber_cm⁻¹": 844, "degeneracy": 1, "lies": "7% above the host's phonon bands", "motion": "It mainly stretches O#4–Si#1.", "shares_of_its_kinetic_energy": {"O#4": 0.57, "Si#1": 0.25, "O#5": 0.09}, "moves_for_a_longest_of_1": {"Si#1": "-0.20 -0.17 -0.43", "H#2": "0.18 -0.44 0.14", "O#3": "-0.10 0.14 -0.01", "O#4": "0.10 0.33 0.94", "O#5": "0.35 0.12 -0.12"}, "changes_of_bonds_with_those_moves": {"Si#1–O#4": 1.47, "Si#1–O#5": 0.4}, "isotopes_in_r²SCAN": [{"change": "³⁰Si in place of ²⁸Si at Si#1", "wavenumber_cm⁻¹": 837, "shift_cm⁻¹": -7.1}, {"change": "¹⁸O in place of ¹⁶O at O#4", "wavenumber_cm⁻¹": 814, "shift_cm⁻¹": -29.5}]}, {"r²SCAN_wavenumber_cm⁻¹": 829, "degeneracy": 1, "lies": "5% above the host's phonon bands, but so near them that the longest longitudinal optical waves, which the cell lacks, may reach it", "motion": "It mainly stretches O#5–Si#1.", "shares_of_its_kinetic_energy": {"O#5": 0.49, "Si#1": 0.31, "H#2": 0.04, "O#4": 0.03}, "moves_for_a_longest_of_1": {"Si#1": "-0.42 -0.02 0.33", "H#2": "0.78 -0.19 -0.59", "O#3": "0.06 -0.01 -0.03", "O#4": "0.01 -0.06 -0.21", "O#5": "0.80 0.16 -0.38"}, "changes_of_bonds_with_those_moves": {"Si#1–O#3": -0.14, "Si#1–O#4": -0.47, "Si#1–O#5": 1.42}, "isotopes_in_r²SCAN": [{"change": "D in place of H at H#2", "no_value": "It then mixes with other modes, or no longer counts as local."}, {"change": "³⁰Si in place of ²⁸Si at Si#1", "wavenumber_cm⁻¹": 821, "shift_cm⁻¹": -8.6}, {"change": "¹⁸O in place of ¹⁶O at O#5", "wavenumber_cm⁻¹": 804, "shift_cm⁻¹": -25.1}]}], "light_atoms_in_r²SCAN": [{"atom": "H#2", "neighbours_Å": {"Si#1": 1.398}, "principal_axes": [{"axis": "-0.31 -0.93 -0.22", "force_constant_eV/Å²": 27.0, "own_wavenumber_cm⁻¹": 2699, "quartiles_cm⁻¹": [2740, 2740, 2740]}, {"axis": "-0.82 0.14 0.55", "force_constant_eV/Å²": 3.26, "own_wavenumber_cm⁻¹": 937, "quartiles_cm⁻¹": [970, 970, 970]}, {"axis": "0.48 -0.35 0.80", "force_constant_eV/Å²": 2.95, "own_wavenumber_cm⁻¹": 892, "quartiles_cm⁻¹": [890, 950, 950]}], "harmonic_zero_point_energy_saved_by_D_meV": 81}, {"atom": "Si#1", "neighbours_Å": {"H#2": 1.398, "O#3": 1.64, "O#4": 1.659, "O#5": 1.665}, "principal_axes": [{"axis": "-0.32 -0.84 -0.44", "force_constant_eV/Å²": 47.9, "own_wavenumber_cm⁻¹": 682, "quartiles_cm⁻¹": [320, 400, 540]}, {"axis": "0.59 -0.54 0.60", "force_constant_eV/Å²": 38.7, "own_wavenumber_cm⁻¹": 614, "quartiles_cm⁻¹": [340, 440, 890]}, {"axis": "0.74 0.07 -0.67", "force_constant_eV/Å²": 33.8, "own_wavenumber_cm⁻¹": 573, "quartiles_cm⁻¹": [310, 420, 830]}]}], "bonds_by_method_Å": {"Si#1–H#2": {"r²SCAN": 1.398, "HSE06": 1.401, "PBEsol": 1.421, "RPBE": 1.403}}, "host_crystal": {"primitive_cell_Å": ["0.0000 5.0301 0.0000", "0.0000 0.0000 5.0588", "5.2461 0.0000 0.0000"], "supercell_matrices": {"96 sites": [[0, 0, 2], [1, 2, 0], [-2, 0, 1]]}}, "run_times": ["r²SCAN relaxation, force constants and local modes, in VASP, in the small cell (97 atoms): 3,973 s on 32 vCPUs (AMD EPYC).", "HSE06 relaxation and displacements, in VASP, in the small cell (97 atoms): 8,600 s on 32 vCPUs (Intel Xeon).", "PBEsol relaxation and displacements, in VASP, in the small cell (97 atoms): 1,127 s on 16 vCPUs (AMD EPYC).", "RPBE relaxation and displacements, in VASP, in the small cell (97 atoms): 1,585 s on 16 vCPUs (Intel Xeon).", "r²SCAN single point at another spin, in VASP, in the small cell (97 atoms): 234 s on 32 vCPUs (AMD EPYC)."]}